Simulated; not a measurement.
{"title": "Ordered monolayers of R–NH₂ (R = butyl) on bare AlN(10-10)", "method": "Plane-wave PAW DFT in VASP 6.6.1, at 0 K with no vibrations. rev-vdW-DF2 relaxed the structures, and r²SCAN+rVV10, optB88-vdW and BEEF-vdW are single points on those. The three vdW-DFs use VASP's recommended PAW datasets at 500 eV, and r²SCAN+rVV10 harder ones at 600 eV. The single points have real-space projectors, a dipole correction and on a metal a finer mesh of k-points than the relaxations. Smearing is Gaussian, of 0.15 eV on a metal and otherwise 0.03, and energies are extrapolated to none. At each density, rigid molecules with extended chains were packed from random starts, the learned potential PET-MAD-S with D3 relaxed and varied the best of those, and DFT relaxed the lowest few. The free molecule is the lowest of up to four conformers, with its chain extended. A second search on the potential began from the lowest arrangements of the heads and their protons that it had found with ethyl tails. Where a layer seemed to lie too high it had a further start, which was built from a like layer with another tail or on a like face, or came from a longer search on the potential.", "known_errors": "This kind of calculation missed our marks against measured monolayers, each of which was compared at its measured density, or else at the one with the lowest energy per molecule. For 33 layers the change of work function was off by 0.5 to 0.6 eV (69 to 87%, by the functional), mostly too negative, which is about as poor as guessing one value. Only 8 of those were measured from a clean face, and there rev-vdW-DF2 was off by 0.4 eV (56%). The tilts of 22 were off by 23° (109%), mostly too large. The thicknesses of 13 were off by 18%, and the densities of 18 by 19%, both mostly too small. The energies are unchecked. A second, harder search of 55 random layers found a packing over 0.1 eV lower for 3 of them, by up to 0.3 eV (16%). It moved their changes of work function, which depend strongly on the packing, by about 0.14 eV (12%) on average, and by up to 1.6 eV. Finer k-points moved 16 layers' energies by at most 0.02 eV (0.3% on average). The layer is a perfect crystal with at most three molecules in its cell, on a flat face. So small a cell can space the heads unevenly, which overstates a layer's crowding. A real layer has disordered chains, domains and pinholes, and may rebuild the face, as thiolates do on Cu, Ag and Au by binding adatoms. The search started from the stated form of the head, with acidic protons free to move, so another form may be lower. No barrier to forming the layer, or to its falling apart, was calculated. The energies leave out the entropy that a gas loses on binding, and any solvent, so they don't by themselves say which density forms. ", "face": {"name": "bare AlN(10-10)", "made": "The slab was cut from the bulk crystal, with 4 bilayers and a bare, relaxed back. The lowest 2 are held. It keeps the lattice constants of r²SCAN+rVV10, and was relaxed again in each layer's own cell."}, "molecule": {"formula": "C₄H₁₁N", "smiles": "NCCCC", "R": "butyl"}, "equation": "R–NH₂ → RNH₂*", "notation": "* marks what is on the face, and a negative energy is downhill from the clean face and the gas. A tilt is from the face's normal, and the thickness runs from the clean face's highest atom to each molecule's highest, both other than H, and is averaged over the cell's molecules. The change of work function is that of the vacuum level over the face, against that under the slab. It leaves out band bending.", "layers": [{"molecules_per_nm²": 4.32, "area_per_molecule_Å²": 23.2, "molecules_in_the_cell": 2, "k_points": "2×4", "energy_of_the_equation_per_molecule_eV": {"rev-vdW-DF2": -2.69, "r²SCAN+rVV10": -2.85, "optB88-vdW": -2.89, "BEEF-vdW": -2.46}, "energy_per_area_in_rev-vdW-DF2_eV_per_nm²": -11.6, "change_of_work_function_eV": {"rev-vdW-DF2": -0.4, "r²SCAN+rVV10": -0.31, "optB88-vdW": -0.37, "BEEF-vdW": -0.22}, "tilt_of_each_tail_degrees": [49, 24], "thickness_Å": 5.9, "gauche_bonds_within_the_cell's_tails": 0, "each_molecule's_bonds_to_the_face_Å": ["N–Al 1.83", "N–Al 1.84"], "packings_relaxed_with_the_potential": 240, "doubts": ["Some of these results are doubtful; see the notes after them."], "notes_on_the_results": {"doubts": ["Protons moved as it relaxed. In each cell the molecules have given 2 to the face, where by the equation they give none. The values are of the relaxed structure."]}}, {"molecules_per_nm²": 3.24, "area_per_molecule_Å²": 30.9, "molecules_in_the_cell": 1, "k_points": "3×4", "energy_of_the_equation_per_molecule_eV": {"rev-vdW-DF2": -2.77, "r²SCAN+rVV10": -2.94, "optB88-vdW": -2.96, "BEEF-vdW": -2.51}, "energy_per_area_in_rev-vdW-DF2_eV_per_nm²": -9.0, "change_of_work_function_eV": {"rev-vdW-DF2": -0.31, "r²SCAN+rVV10": -0.25, "optB88-vdW": -0.29, "BEEF-vdW": -0.18}, "tilt_of_each_tail_degrees": [64], "thickness_Å": 4.4, "gauche_bonds_within_the_cell's_tails": 0, "each_molecule's_bonds_to_the_face_Å": ["N–Al 1.82"], "packings_relaxed_with_the_potential": 208, "DFT's_other_packings_above_it_eV_per_molecule": [0.03, 0.09], "doubts": ["Some of these results are doubtful; see the notes after them."], "notes_on_the_results": {"doubts": ["Protons moved as it relaxed. In each cell the molecules have given 1 to the face, where by the equation they give none. The values are of the relaxed structure."]}}, {"molecules_per_nm²": 2.59, "area_per_molecule_Å²": 38.6, "molecules_in_the_cell": 2, "k_points": "2×2", "energy_of_the_equation_per_molecule_eV": {"rev-vdW-DF2": -2.91, "r²SCAN+rVV10": -3.07, "optB88-vdW": -3.08, "BEEF-vdW": -2.54}, "energy_per_area_in_rev-vdW-DF2_eV_per_nm²": -7.5, "change_of_work_function_eV": {"rev-vdW-DF2": -1.1, "r²SCAN+rVV10": -1.08, "optB88-vdW": -1.1, "BEEF-vdW": -1.0}, "tilt_of_each_tail_degrees": [79, 92], "thickness_Å": 3.3, "gauche_bonds_within_the_cell's_tails": 0, "each_molecule's_bonds_to_the_face_Å": ["N–Al 2.04, N–Al 2.08", "N–Al 1.85"], "packings_relaxed_with_the_potential": 236, "DFT's_other_packings_above_it_eV_per_molecule": [0.08, 0.3], "doubts": ["Some of these results are doubtful; see the notes after them."], "notes_on_the_results": {"doubts": ["Protons moved as it relaxed. In each cell the molecules have given 2 to the face, where by the equation they give none. The values are of the relaxed structure."]}}], "between_the_densities": {"molecules_per_nm²_with_the_lowest_energy_per_molecule": {"rev-vdW-DF2": 2.59, "r²SCAN+rVV10": 2.59, "optB88-vdW": 2.59, "BEEF-vdW": 2.59}, "one_density_is_within_0.05_eV_of_the_lowest_in_every_method": true, "energy_of_each_added_molecule_eV": {"from 2.59 to 3.24 per nm²": {"rev-vdW-DF2": -2.2, "r²SCAN+rVV10": -2.4, "optB88-vdW": -2.5, "BEEF-vdW": -2.4}, "from 3.24 to 4.32 per nm²": {"rev-vdW-DF2": -2.5, "r²SCAN+rVV10": -2.6, "optB88-vdW": -2.7, "BEEF-vdW": -2.3}}, "note": "An added molecule's energy is a small difference between two layers, which magnifies their errors several times."}, "structure_of_one_layer": {"molecules_per_nm²": 4.32, "cell_Å": [[8.213, 4.386, 0.0], [-2.343, 4.386, 0.0], [0.0, 0.0, 36.0]], "atoms_Å": ["Al 4.04 2.31 1.20 held", "N 3.22 3.86 1.00 held", "Al 4.31 5.10 1.76 held", "N 3.42 6.78 1.84 held", "Al 5.47 2.94 3.68 held", "N 4.58 4.61 3.64 held", "Al 5.67 5.85 4.51 held", "N 4.78 7.53 4.53 held", "Al 6.84 3.67 6.35", "N 5.93 5.34 6.34", "Al -1.19 2.20 7.23", "N -2.08 3.88 7.24", "Al -2.31 4.42 9.08", "N -0.91 1.68 9.05", "Al 0.15 3.04 9.72", "N -0.69 4.60 9.92", "Al 6.78 3.77 1.20 held", "N 5.96 5.32 1.00 held", "Al -1.16 2.18 1.76 held", "N -2.06 3.85 1.84 held", "Al -0.01 0.02 3.68 held", "N -0.90 1.68 3.64 held", "Al 0.20 2.93 4.51 held", "N -0.70 4.60 4.53 held", "Al 1.37 0.74 6.35", "N 0.47 2.42 6.33", "Al 1.57 3.67 7.21", "N 0.68 5.34 7.24", "Al 0.36 5.83 9.06", "N 1.85 3.14 9.02", "Al 2.90 4.36 10.01", "N 2.05 6.06 9.90", "Al 1.31 0.85 1.20 held", "N 0.48 2.39 1.00 held", "Al 1.58 3.64 1.76 held", "N 0.68 5.31 1.84 held", "Al 2.73 1.48 3.68 held", "N 1.84 3.15 3.64 held", "Al 2.93 4.39 4.51 held", "N 2.04 6.07 4.53 held", "Al 4.10 2.21 6.34", "N 3.22 3.88 6.33", "Al 4.30 5.12 7.26", "N 3.40 6.80 7.25", "Al 3.12 7.34 9.03", "N 4.55 4.60 9.08", "Al 5.67 5.84 10.00", "N 4.79 7.51 9.88", "N 6.02 5.28 11.70", "C 6.82 6.02 12.67", "C 7.88 5.18 13.39", "C 8.66 5.98 14.43", "C 9.71 5.15 15.17", "H 5.37 4.65 12.16", "H 6.95 3.53 10.82", "H 6.19 6.53 13.43", "H 7.34 6.86 12.14", "H 7.37 4.32 13.88", "H 8.57 4.75 12.64", "H 7.95 6.41 15.16", "H 9.14 6.84 13.93", "H 9.25 4.31 15.70", "H 10.45 4.73 14.46", "H 10.26 5.76 15.91", "N 2.89 3.79 11.76", "C 2.88 4.65 12.94", "C 3.66 4.06 14.12", "C 3.76 5.00 15.33", "C 4.60 4.40 16.46", "H 2.56 2.85 11.99", "H 4.22 2.02 10.86", "H 1.85 4.89 13.29", "H 3.34 5.62 12.68", "H 3.19 3.11 14.43", "H 4.68 3.79 13.79", "H 2.74 5.23 15.69", "H 4.20 5.96 15.00", "H 4.16 3.46 16.82", "H 5.62 4.19 16.12", "H 4.67 5.09 17.32"]}, "run_times": ["rev-vdW-DF2 relaxation of a molecule in VASP, with the learned potential PET-MAD-S choosing the steps, 2 runs (16 atoms): 189 to 276 s each on 32 vCPUs (AMD EPYC).", "single points of a molecule in VASP, in rev-vdW-DF2, optB88-vdW, BEEF-vdW (16 atoms): 224 s on 32 vCPUs (AMD EPYC).", "single points of a molecule in VASP, in r²SCAN+rVV10 (16 atoms): 197 s on 32 vCPUs (Intel Xeon).", "search over packings with the learned potential PET-MAD-S and D3, 13 runs (68 to 112 atoms): 303 to 835 s each on 32 vCPUs (AMD EPYC, Intel Xeon).", "rev-vdW-DF2 relaxation in VASP, with the learned potential PET-MAD-S choosing the steps, 6 runs (80 to 112 atoms): 434 to 1,543 s each on 32 vCPUs (AMD EPYC, Intel Xeon).", "rev-vdW-DF2 relaxation in VASP, with the learned potential PET-MAD-S choosing the steps, 7 runs (32 to 48 atoms): 352 to 737 s each on 16 vCPUs (AMD EPYC, Intel Xeon).", "single points in VASP, in rev-vdW-DF2, optB88-vdW, BEEF-vdW, 3 runs (80 to 112 atoms): 621 to 652 s each on 32 vCPUs (AMD EPYC).", "single points in VASP, in r²SCAN+rVV10, 6 runs (32 to 112 atoms): 282 to 1,259 s each on 32 vCPUs (AMD EPYC, Intel Xeon).", "single points in VASP, in rev-vdW-DF2, with spin, 2 runs (80 to 112 atoms): 559 to 596 s each on 32 vCPUs (Intel Xeon).", "single points in VASP, in rev-vdW-DF2, optB88-vdW, BEEF-vdW, 3 runs (32 to 48 atoms): 450 to 920 s each on 16 vCPUs (AMD EPYC).", "search over packings with the learned potential PET-MAD-S and D3, 6 runs (42 to 48 atoms): 152 to 254 s each on 16 vCPUs (AMD EPYC, Intel Xeon).", "single points in VASP, in rev-vdW-DF2, with spin (48 atoms): 422 s on 16 vCPUs (AMD EPYC)."]}